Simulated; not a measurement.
{"formula": "Ca3Gd4O9", "space_group": "R3", "property": "surface energy and band edges", "of": {"face": "(1 0 -1 4)", "terminations": ["CaO (out of CaGdO2), with O at 0.70 Å beneath it as cut", "GdO (out of CaGdO2), with O at 0.79 Å beneath it as cut"]}, "method": {"name": "r²SCAN on a slab", "program": "dft"}, "notes": ["The cut shares one plane's atoms unevenly between the two sides, and a face that ends in a whole plane can have very different values.", "The cut breaks 11.1 Ca–O (2.31 to 2.75 Å) and 11.1 Gd–O (2.21 to 2.66 Å) bonds per nm², for the two new faces together.", "The slab's two sides differ, so its energy and stress are their means, and any pair of numbers is in the order of the terminations.", "The slab is bare and stoichiometric. A learned potential (PET-OMat, with Tb for Gd) chose its cut.", "The remaining notes are on the crystal's structure and ground state.", "The gap in r²SCAN is typically 20 to 30% too narrow, by our tests.", "r²SCAN can choose the wrong magnetic order, or give one to a crystal that really has none."], "caution": "Some of these results are doubtful; see the notes after them.", "structure": {"cell": {"a": 5.839, "c": 25.449}, "sites": [["Ca", "3a", 0, 0, 0], ["Ca", "3a", 0, 0, 0.1812], ["Ca", "3a", 0, 0, 0.5652], ["Gd", "3a", 0, 0, 0.3083], ["Gd", "3a", 0, 0, 0.4352], ["Gd", "3a", 0, 0, 0.7425], ["Gd", "3a", 0, 0, 0.8732], ["O", "9b", 0.023, 0.6506, 0.0372], ["O", "9b", 0.0411, 0.3372, 0.9236], ["O", "9b", 0.0436, 0.7079, 0.485]], "relaxed_in": "r²SCAN", "starting_structure": "a guess, made by putting other elements into a known structure and scaling its cell", "slab": {"atoms": 160, "thickness_A": 19.8, "surface_cell": {"a": 5.84, "b": 21.67, "gamma": 90.0}}}, "values": {"mean_surface_energy_J_per_m2": null, "ionisation_energy_eV": null, "electron_affinity_eV": null}, "ground_state": {"method": "r²SCAN", "program": "dft", "energy_above_hull_meV_per_atom": 143, "magnetic_order": "antiferromagnetic", "kind_of_order_is_decided_in_this_method": false}, "notes_on_the_results": {"notes": ["As cut, the slab has an electric field inside, from a polar cut or from charge that passes between its sides, and it wasn't relaxed. Another termination of this face needn't have one. Such a field tilts a slab's levels, and makes its energy depend on its thickness. So its figures are unreliable, and none is given as a value.", "The remaining notes are on the crystal's structure and ground state.", "The crystal's relaxation moved far from the starting structure.", "The magnetic order is undecided, since the lowest states are too close to rank with confidence.", "The gap depends on the order: in r²SCAN and on the same k-points, another state, with a net moment of 14.0 μB per formula unit, has a gap that is 0.17 eV narrower."], "on_the_method": {"known_error": "None applies, since it gives no value."}}, "run_times": {"this_property": ["The learned potential PET-OMat, first guess at the structure, which DFT may not use (32 atoms): 10 s on 4 vCPUs (AMD EPYC).", "The learned potential PET-OMat, screening and relaxations of candidate slabs, 7 runs: from 10 s (at most 96 atoms) to 6.1 min (at most 200 atoms, 8 faces) on 16 vCPUs, summing to 20 min.", "r²SCAN single point, 28 runs (spin-polarised): from 21 s (32 atoms, 32 k-points) to 26 min (160 atoms, 8 k-points, cell with vacuum) on 16 vCPUs, summing to 2.6 h.", "r²SCAN single point, 8 runs (spin-polarised, cell with vacuum): from 16 min to 51 min (both of those: 160 atoms, 30 k-points) on 32 vCPUs, summing to 3.6 h.", "r²SCAN relaxation in a fixed cell, 5 runs (3 k-points, spin-polarised, cell with vacuum): from 92 s (96 atoms, 6 steps) to 8.9 min (160 atoms, 11 steps) on 16 vCPUs, summing to 27 min.", "r²SCAN relaxation in a fixed cell, 2 runs (spin-polarised, cell with vacuum): 6.7 min (192 atoms, 3 k-points, 7 steps) and 23 min (160 atoms, 14 k-points, 6 steps) on 32 vCPUs (AMD EPYC).", "r²SCAN single point with band energies, 2 runs (spin-polarised, cell with vacuum): 14 min (160 atoms, 10 k-points, bands at 22 k-points) and 45 min (192 atoms, 5 k-points, bands at 14 k-points) on 16 vCPUs.", "r²SCAN single point with band energies (160 atoms, 30 k-points, bands at 14 k-points, spin-polarised, cell with vacuum): 22 min on 32 vCPUs (AMD EPYC).", "r²SCAN single point with band energies (32 atoms, 16 k-points, bands at 1 k-point, spin-polarised): 35 s on 4 vCPUs (Intel Xeon).", "HSE06 single point with band energies (32 atoms, 16 k-points, bands at 1 k-point, spin-polarised): 1.9 min on 16 vCPUs (AMD EPYC).", "HSE06 single point (96 atoms, 4 k-points, spin-polarised, cell with vacuum): 6.9 min on 32 vCPUs (AMD EPYC).", "Together these used 219 vCPU-hours.", "These runs were for 9 cuts of its faces together."]}}